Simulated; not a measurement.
{"material": "P6₃mc BeO(10-10) on Fdd2 Ag₂O₃(110)", "family": "junctions of semiconductors and insulators", "design": {"substrate": "Ag2O3", "film": "BeO", "fit": 1}, "method": "One abrupt interface between two stoichiometric slabs in vacuum, at 0 K, with the film strained to the substrate. Indices are on the axes of each space group's standard setting. Each crystal was relaxed beforehand in r²SCAN+rVV10 in VASP. The learned potential PET-MAD ranked its faces and endings, and with D3 chose the arrangement, and but for magnetic metals and some other magnets set the film's thinning and inner displacements and each slab's far face, which DFT holds as they are. r²SCAN+rVV10 in our DFT code (PAW, 480 eV, dipole correction) relaxed up to 6 Å on each side of the interface, and the same atoms of each slab alone, for up to three pairs of endings. The values are those of the pair with the highest work of separation less the cost of its two cuts, which is the potential's less what the bare slabs gain in DFT. Band edges are those of the unstrained bulk crystals in HSE06, plus any spin–orbit shift from r²SCAN in VASP, lined up by the atoms' potentials in each slab's middle, and followed to the interface along any field there.", "check_against_measurements": {"summary": "The valence offsets were compared with published measurements on 103 pairs, whatever face was measured, and the conduction offsets on 40, many of them derived from measured gaps. They were 0.91 and 0.93 eV off (root mean square). Half of the valence offsets were within 0.38 eV, but 19 missed by over 1 eV, and the worst by 3.9 eV. Sorted afterwards, those with a face that is said to be made neutral by a partly filled plane, or with a warning of a field, did no better than predicting no change, and those with a gap of over 6 eV were about 1.2 eV off. The work and the dipole are unchecked. About a fifth of the library was added after this comparison: most of its magnets, ordered alloys and semimetals, every crystal of over 24 atoms, and those with Pr, Nd or a noble gas.", "properties": {"valence offset": {"bar": "missed, with a mean error in a change of 0.92 eV, against a bar of 0.35 and 1.76 for predicting no change", "least_change_taken_as_resolved": "0.95 eV"}, "conduction offset": {"bar": "missed, with a mean error in a change of 0.70 eV, against a bar of 0.35 and 1.42 for predicting no change", "least_change_taken_as_resolved": "0.95 eV"}}}, "known_limit": "Our DFT code often warns that a k-mesh, which is shifted off Γ, lacks the crystal's symmetry. For 107 bulk crystals with that warning, the HSE06 gaps were within 0.1 eV of VASP's. Its effect on the slabs is untested.", "warnings": ["Nothing tests how far the two crystals would react in time, or whether this interface could be grown. Other faces, endings or oxygen contents can give very different values."], "caution": "Some of these results are doubtful; see the notes after them.", "substrate": {"formula": "Ag2O3", "space_group": "Fdd2", "lattice_lengths_A": [10.478, 12.9, 3.621], "face": "(110)", "cells_in_the_ending": 1, "outer_planes_before_relaxing": "O, Ag at 0.7 Å, AgO₂ at 1.4 Å, AgO₂ at 2.7 Å (the cut goes through a plane of O₂, and leaves it partly filled, with O)", "on_the_relaxed_bare_face": "each element's outermost atom lies at a depth of 0.0 Å for O and 0.9 Å for Ag", "hse06_gap_eV": 1.7, "r2scan_rvv10_gap_without_spin_orbit_coupling_eV": 0.71, "spin_orbit_coupling_included": true, "bare_ionisation_energy_eV": 8.02, "bare_electron_affinity_eV": 6.32}, "film": {"formula": "BeO", "space_group": "P6_3mc", "lattice_lengths_A": [2.689, 2.689, 4.366], "face": "(10-10)", "cells_in_the_ending": 1, "outer_planes_before_relaxing": "BeO, BeO at 0.8 Å, BeO at 2.3 Å", "on_the_relaxed_bare_face": "each element's outermost atom lies at a depth of 0.0 Å for O and 0.2 Å for Be", "note": "The lattice lengths are the unstrained crystal's, and the bare levels the strained film's.", "hse06_gap_eV": 9.59, "r2scan_rvv10_gap_without_spin_orbit_coupling_eV": 8.51, "spin_orbit_coupling_included": false, "bare_ionisation_energy_eV": 8.52, "bare_electron_affinity_eV": -1.07}, "fit": "5 cells of BeO(10-10) on 2 of Ag₂O₃(110), with [2-423] along [001], in 60.2 Å² and 260 atoms; the film is strained by +4.6% and −1.9% in the plane and −0.5% along its normal", "values": {"valence_offset_eV": -1.02, "conduction_offset_eV": 6.88, "work_of_separation_J_per_m2": 0.87, "shortest_distance_across_A": 1.65, "interface_dipole_eV": -0.52, "alignment": "straddling (type I), with the lower conduction edge in Ag₂O₃ and the higher valence edge in Ag₂O₃"}, "standard_errors": {}, "definitions": {"valence_offset_eV": "The film's valence edge less the substrate's.", "conduction_offset_eV": "The film's conduction edge less the substrate's.", "work_of_separation_J_per_m2": "The energy to part the interface into two relaxed slabs, with the film still strained.", "shortest_distance_across_A": "The shortest distance between an atom of the substrate and one of the film.", "interface_dipole_eV": "How far joining raises the film's levels against the substrate's, from where a common vacuum level puts them."}, "search": ["the learned potential PET-MAD, with D3's dispersion, relaxed 32 placings, and has a work of separation of 1.03 J/m² for this one", "Ag₂O₃ ends, before relaxing and in one cell of its face, in O, Ag at 0.7 Å, AgO₂ at 1.4 Å, AgO₂ at 2.7 Å (the cut goes through a plane of O₂, and leaves it partly filled, with O)", "BeO ends, before relaxing and in one cell of its face, in BeO, BeO at 0.8 Å, BeO at 2.3 Å"], "other_endings": [], "bonding": "shortest distance across 1.65 Å (Be–O, the film's atom first); contacts within 1.17 times their covalent radii and 0.7 Å of both atoms' shortest: Be–O 3.3 per nm² at 1.65–1.66 Å, O–Ag 1.7 per nm² at 2.33 Å, Be–Ag 3.3 per nm² at 2.64–2.81 Å", "structure": {"cell_A": [[-7.242, 0.0, 0.0], [-3.621, -8.309, 0.0], [0.0, 0.0, 53.76]], "symbols": "O Ag O Ag O O Ag O Ag O O Ag O Ag O O Ag O Ag O O Ag O Ag O O Ag O Ag O O Ag O Ag O O Ag O Ag O O Ag O Ag O O Ag O Ag O O Ag O Ag O O Ag O Ag O O Ag O Ag O O Ag O Ag O O Ag O Ag O O Ag O Ag O O Ag O Ag O O Ag O Ag O O Ag O Ag O O Ag O Ag O O Ag O Ag O O Ag O Ag O O Ag O Ag O O Ag O Ag O Be O Be O Be O Be O Be O Be O Be O Be O Be O Be O Be O Be O Be O Be O Be O Be O Be O Be O Be O Be O Be O Be O Be O Be O Be O Be O Be O Be O Be O Be O Be O Be O Be O Be O Be O Be O Be O Be O Be O Be O Be O Be O Be O Be O Be O Be O Be O Be O Be O Be O Be O Be O Be O Be O Be O Be O Be O Be O Be O Be O Be O Be O Be O Be O Be O Be O Be O Be O Be O Be O", "substrate_atoms": 120, "positions_from_the_learned_potential_A": [[-3.94, -5.62, 6.69], [-5.73, -5.8, 7.4], [-5.89, -3.46, 8.0], [-5.65, -1.41, 8.24], [-5.06, -7.74, 8.18], [-6.78, -5.82, 9.33], [-7.27, -3.88, 9.38], [-3.98, -1.89, 9.51], [-4.56, -7.09, 10.03], [-5.8, -0.15, 10.74], [-4.93, -4.22, 10.84], [-4.52, -1.45, 11.44], [-4.04, -6.63, 11.97], [-7.24, -4.66, 12.22], [-6.75, -2.69, 12.27], [-4.94, -0.82, 13.33], [-5.43, -7.16, 13.38], [-5.84, -5.2, 13.61], [-6.33, -2.07, 14.14], [-3.96, -3.41, 14.83], [-6.68, -7.56, 14.83], [-6.33, -4.75, 15.53], [-5.84, -1.62, 16.06], [-5.43, -7.97, 16.29], [-4.94, -6.0, 16.34], [-6.75, -4.12, 17.4], [-7.24, -2.15, 17.45], [-4.03, -0.19, 17.68], [-4.52, -5.37, 18.21], [-5.77, -6.71, 18.9], [-4.87, -2.56, 18.9], [-4.52, -8.05, 19.6], [-4.03, -4.92, 20.12], [-7.24, -2.96, 20.35], [-6.75, -0.99, 20.4], [-4.94, -7.42, 21.46], [-5.43, -5.45, 21.51], [-5.84, -3.5, 21.74], [-6.33, -0.36, 22.27], [-3.96, -1.7, 22.97], [-6.68, -5.86, 22.97], [-6.33, -3.04, 23.66], [-5.84, -8.22, 24.19], [-5.43, -6.26, 24.42], [-4.94, -4.29, 24.47], [-6.73, -2.45, 25.55], [-7.26, -0.5, 25.56], [-4.0, -6.85, 25.76], [-4.49, -3.62, 26.32], [-5.7, -4.99, 27.04], [-4.87, -0.79, 27.09], [-4.46, -6.4, 27.66], [-3.88, -3.09, 28.18], [-7.12, -1.27, 28.48], [-6.82, -7.46, 28.56], [-4.75, -5.67, 29.49], [-5.2, -3.61, 29.6], [-5.72, -1.71, 29.81], [-6.68, -6.05, 29.97], [-6.33, -4.43, 31.04], [-7.56, -5.62, 6.69], [-9.35, -5.8, 7.4], [-2.26, -3.46, 8.0], [-2.02, -1.41, 8.24], [-8.68, -7.74, 8.18], [-3.16, -5.82, 9.33], [-3.65, -3.88, 9.38], [-7.6, -1.89, 9.51], [-8.18, -7.09, 10.03], [-2.18, -0.15, 10.74], [-8.55, -4.22, 10.84], [-0.89, -1.45, 11.44], [-7.66, -6.63, 11.97], [-3.62, -4.66, 12.22], [-3.13, -2.69, 12.27], [-1.32, -0.82, 13.33], [-9.05, -7.16, 13.38], [-9.47, -5.2, 13.61], [-2.71, -2.07, 14.14], [-7.58, -3.41, 14.83], [-10.3, -7.56, 14.83], [-2.71, -4.75, 15.53], [-2.22, -1.62, 16.06], [-9.05, -7.97, 16.29], [-8.56, -6.0, 16.34], [-3.13, -4.12, 17.4], [-3.62, -2.15, 17.45], [-0.41, -0.19, 17.68], [-8.14, -5.37, 18.21], [-9.4, -6.71, 18.9], [-1.25, -2.56, 18.9], [-8.14, -8.05, 19.6], [-7.66, -4.92, 20.12], [-3.62, -2.96, 20.35], [-3.13, -0.99, 20.4], [-8.56, -7.42, 21.46], [-9.05, -5.45, 21.51], [-2.22, -3.5, 21.74], [-2.71, -0.36, 22.27], [-7.58, -1.7, 22.97], [-3.06, -5.86, 22.97], [-2.71, -3.04, 23.66], [-9.47, -8.22, 24.19], [-9.05, -6.26, 24.42], [-8.56, -4.29, 24.47], [-3.1, -2.38, 25.52], [-3.65, -0.42, 25.58], [-7.69, -6.77, 25.85], [-8.14, -3.68, 26.39], [-2.26, -4.95, 27.05], [-1.23, -0.87, 27.06], [-8.34, -6.36, 27.74], [-7.51, -3.28, 28.33], [-3.5, -1.14, 28.5], [-10.38, -7.61, 28.66], [-8.68, -5.68, 29.73], [-1.76, -3.56, 29.73], [-2.0, -1.6, 29.76], [-3.26, -6.74, 30.67], [-3.38, -3.62, 30.86], [-5.81, -2.5, 46.85], [-4.83, -3.62, 47.07], [-5.57, -4.88, 46.45], [-4.44, -6.12, 46.4], [-6.98, -3.23, 44.78], [-5.9, -4.47, 44.8], [-4.47, -4.05, 44.06], [-3.36, -5.29, 44.06], [-5.91, -2.39, 42.51], [-4.81, -3.64, 42.5], [-5.54, -4.89, 41.74], [-4.45, -6.13, 41.74], [-6.99, -3.22, 40.19], [-5.89, -4.47, 40.19], [-4.46, -4.06, 39.42], [-3.36, -5.3, 39.42], [-5.91, -2.39, 37.87], [-4.81, -3.64, 37.87], [-5.54, -4.89, 37.1], [-4.45, -6.13, 37.11], [-6.99, -3.21, 35.55], [-5.89, -4.46, 35.56], [-6.6, -5.71, 34.83], [-5.52, -6.96, 34.8], [-5.9, -2.4, 33.14], [-4.8, -3.64, 33.2], [-5.55, -4.88, 32.45], [-4.43, -6.11, 32.48], [-5.09, -7.48, 46.85], [-0.49, -0.29, 47.07], [-1.22, -1.55, 46.45], [-7.33, -2.8, 46.4], [-6.26, -8.22, 44.78], [-1.55, -1.14, 44.8], [-7.36, -0.72, 44.06], [-6.25, -1.97, 44.06], [-5.18, -7.38, 42.51], [-0.46, -0.31, 42.5], [-1.2, -1.56, 41.74], [-7.34, -2.81, 41.74], [-6.27, -8.21, 40.19], [-1.55, -1.14, 40.19], [-7.35, -0.73, 39.42], [-6.26, -1.98, 39.42], [-5.18, -7.38, 37.87], [-0.46, -0.31, 37.87], [-1.2, -1.56, 37.1], [-7.34, -2.81, 37.11], [-6.27, -8.21, 35.54], [-1.55, -1.14, 35.55], [-2.3, -2.41, 34.78], [-8.43, -3.63, 34.84], [-5.21, -7.35, 33.16], [-0.47, -0.29, 33.2], [-1.14, -1.65, 32.71], [-7.38, -2.76, 32.6], [-7.99, -4.16, 46.85], [-7.01, -5.28, 47.07], [-7.74, -6.54, 46.45], [-6.61, -7.78, 46.4], [-9.15, -4.89, 44.78], [-8.07, -6.13, 44.8], [-6.64, -5.71, 44.06], [-5.53, -6.96, 44.06], [-8.08, -4.06, 42.51], [-6.98, -5.3, 42.5], [-7.72, -6.55, 41.74], [-6.62, -7.79, 41.74], [-9.16, -4.89, 40.19], [-8.07, -6.13, 40.19], [-6.63, -5.72, 39.42], [-5.53, -6.96, 39.42], [-8.08, -4.06, 37.87], [-6.98, -5.3, 37.87], [-7.72, -6.55, 37.1], [-6.62, -7.79, 37.11], [-9.17, -4.88, 35.55], [-8.07, -6.13, 35.57], [-8.79, -7.4, 34.86], [-4.08, -0.31, 34.81], [-8.06, -4.04, 33.23], [-6.97, -5.31, 33.29], [-7.65, -6.63, 32.81], [-6.65, -7.73, 32.5], [-3.64, -0.84, 46.85], [-2.66, -1.96, 47.07], [-3.4, -3.22, 46.45], [-2.26, -4.46, 46.4], [-4.81, -1.57, 44.78], [-3.73, -2.8, 44.8], [-2.3, -2.38, 44.06], [-8.43, -3.63, 44.06], [-3.73, -0.73, 42.51], [-2.63, -1.98, 42.5], [-3.37, -3.22, 41.74], [-2.27, -4.47, 41.74], [-4.82, -1.56, 40.19], [-3.72, -2.81, 40.19], [-2.28, -2.39, 39.42], [-8.43, -3.64, 39.42], [-3.73, -0.73, 37.87], [-2.63, -1.98, 37.87], [-3.37, -3.22, 37.1], [-2.27, -4.47, 37.11], [-4.82, -1.56, 35.54], [-3.72, -2.81, 35.55], [-4.46, -4.05, 34.77], [-3.37, -5.3, 34.82], [-3.73, -0.74, 33.11], [-2.63, -1.97, 33.18], [-3.3, -3.33, 32.44], [-2.23, -4.49, 32.66], [-2.92, -5.82, 46.85], [-9.18, -6.94, 47.07], [-9.91, -8.2, 46.45], [-5.16, -1.13, 46.4], [-4.08, -6.55, 44.78], [-10.24, -7.79, 44.8], [-8.81, -7.37, 44.06], [-4.08, -0.31, 44.06], [-3.01, -5.72, 42.51], [-9.15, -6.96, 42.5], [-9.89, -8.21, 41.74], [-5.17, -1.14, 41.74], [-4.1, -6.55, 40.19], [-10.24, -7.79, 40.19], [-8.8, -7.38, 39.42], [-4.08, -0.31, 39.42], [-3.01, -5.72, 37.87], [-9.15, -6.96, 37.87], [-9.89, -8.21, 37.1], [-5.17, -1.14, 37.11], [-4.11, -6.54, 35.55], [-10.24, -7.79, 35.56], [-7.35, -0.75, 34.83], [-6.26, -1.97, 34.82], [-3.03, -5.69, 33.25], [-9.16, -6.97, 33.24], [-6.18, -0.03, 32.77], [-5.18, -1.12, 32.56]], "relaxed_positions_A": [[-3.94, -5.62, 6.69], [-5.73, -5.8, 7.4], [-5.89, -3.46, 8.0], [-5.65, -1.41, 8.24], [-5.06, -7.74, 8.18], [-6.78, -5.82, 9.33], [-7.27, -3.88, 9.38], [-3.98, -1.89, 9.51], [-4.56, -7.09, 10.03], [-5.8, -0.15, 10.74], [-4.93, -4.22, 10.84], [-4.52, -1.45, 11.44], [-4.04, -6.63, 11.97], [-7.24, -4.66, 12.22], [-6.75, -2.69, 12.27], [-4.94, -0.82, 13.33], [-5.43, -7.16, 13.38], [-5.84, -5.2, 13.61], [-6.33, -2.07, 14.14], [-3.96, -3.41, 14.83], [-6.68, -7.56, 14.83], [-6.33, -4.75, 15.53], [-5.84, -1.62, 16.06], [-5.43, -7.97, 16.29], [-4.94, -6.0, 16.34], [-6.75, -4.12, 17.4], [-7.24, -2.15, 17.45], [-4.03, -0.19, 17.68], [-4.52, -5.37, 18.21], [-5.77, -6.71, 18.9], [-4.87, -2.56, 18.9], [-4.52, -8.05, 19.6], [-4.03, -4.92, 20.12], [-7.24, -2.96, 20.35], [-6.75, -0.99, 20.4], [-4.94, -7.42, 21.46], [-5.43, -5.45, 21.51], [-5.84, -3.5, 21.74], [-6.33, -0.36, 22.27], [-3.96, -1.7, 22.97], [-6.68, -5.86, 22.97], [-6.33, -3.04, 23.66], [-5.84, -8.22, 24.19], [-5.43, -6.26, 24.42], [-4.94, -4.29, 24.47], [-6.72, -2.45, 25.55], [-7.23, -0.49, 25.57], [-4.02, -6.85, 25.77], [-4.46, -3.64, 26.32], [-5.65, -4.99, 27.09], [-4.81, -0.81, 27.09], [-4.41, -6.41, 27.67], [-3.84, -3.12, 28.19], [-7.07, -1.32, 28.46], [-6.81, -7.48, 28.57], [-4.69, -5.72, 29.52], [-5.13, -3.64, 29.61], [-5.69, -1.74, 29.81], [-6.63, -6.07, 29.96], [-6.3, -4.44, 31.03], [-7.56, -5.62, 6.69], [-9.35, -5.8, 7.4], [-2.26, -3.46, 8.0], [-2.02, -1.41, 8.24], [-8.68, -7.74, 8.18], [-3.16, -5.82, 9.33], [-3.65, -3.88, 9.38], [-7.6, -1.89, 9.51], [-8.18, -7.09, 10.03], [-2.18, -0.15, 10.74], [-8.55, -4.22, 10.84], [-0.89, -1.45, 11.44], [-7.66, -6.63, 11.97], [-3.62, -4.66, 12.22], [-3.13, -2.69, 12.27], [-1.32, -0.82, 13.33], [-9.05, -7.16, 13.38], [-9.47, -5.2, 13.61], [-2.71, -2.07, 14.14], [-7.58, -3.41, 14.83], [-10.3, -7.56, 14.83], [-2.71, -4.75, 15.53], [-2.22, -1.62, 16.06], [-9.05, -7.97, 16.29], [-8.56, -6.0, 16.34], [-3.13, -4.12, 17.4], [-3.62, -2.15, 17.45], [-0.41, -0.19, 17.68], [-8.14, -5.37, 18.21], [-9.4, -6.71, 18.9], [-1.25, -2.56, 18.9], [-8.14, -8.05, 19.6], [-7.66, -4.92, 20.12], [-3.62, -2.96, 20.35], [-3.13, -0.99, 20.4], [-8.56, -7.42, 21.46], [-9.05, -5.45, 21.51], [-2.22, -3.5, 21.74], [-2.71, -0.36, 22.27], [-7.58, -1.7, 22.97], [-3.06, -5.86, 22.97], [-2.71, -3.04, 23.66], [-9.47, -8.22, 24.19], [-9.05, -6.26, 24.42], [-8.56, -4.29, 24.47], [-3.1, -2.38, 25.51], [-3.61, -0.42, 25.59], [-7.69, -6.77, 25.84], [-8.12, -3.69, 26.38], [-2.22, -4.97, 27.04], [-1.19, -0.93, 27.07], [-8.29, -6.36, 27.74], [-7.52, -3.31, 28.35], [-3.47, -1.17, 28.5], [-10.36, -7.66, 28.62], [-8.64, -5.69, 29.72], [-1.74, -3.6, 29.73], [-2.05, -1.65, 29.84], [-3.22, -6.84, 30.68], [-3.36, -3.79, 30.92], [-5.87, -2.49, 46.86], [-4.89, -3.61, 47.07], [-5.62, -4.87, 46.46], [-4.49, -6.11, 46.4], [-7.04, -3.22, 44.78], [-5.95, -4.46, 44.8], [-4.52, -4.04, 44.06], [-3.41, -5.28, 44.06], [-5.96, -2.38, 42.51], [-4.86, -3.63, 42.51], [-5.6, -4.88, 41.74], [-4.5, -6.12, 41.74], [-7.05, -3.22, 40.19], [-5.95, -4.46, 40.19], [-4.51, -4.05, 39.42], [-3.41, -5.29, 39.42], [-5.96, -2.38, 37.87], [-4.86, -3.63, 37.87], [-5.6, -4.88, 37.11], [-4.5, -6.12, 37.11], [-7.05, -3.2, 35.55], [-5.94, -4.45, 35.56], [-6.66, -5.7, 34.82], [-5.58, -6.95, 34.79], [-5.96, -2.39, 33.15], [-4.86, -3.63, 33.2], [-5.58, -4.88, 32.45], [-4.49, -6.11, 32.48], [-5.14, -7.47, 46.86], [-0.54, -0.28, 47.07], [-1.28, -1.54, 46.46], [-7.39, -2.79, 46.4], [-6.31, -8.21, 44.78], [-1.61, -1.13, 44.8], [-7.42, -0.71, 44.06], [-6.31, -1.96, 44.06], [-5.24, -7.37, 42.51], [-0.52, -0.3, 42.51], [-1.25, -1.55, 41.74], [-7.4, -2.8, 41.74], [-6.32, -8.2, 40.19], [-1.6, -1.14, 40.19], [-7.41, -0.72, 39.42], [-6.31, -1.97, 39.42], [-5.24, -7.37, 37.87], [-0.52, -0.3, 37.87], [-1.25, -1.55, 37.11], [-7.4, -2.8, 37.11], [-6.33, -8.19, 35.54], [-1.6, -1.14, 35.54], [-2.35, -2.39, 34.78], [-8.49, -3.63, 34.82], [-5.26, -7.34, 33.16], [-0.52, -0.29, 33.19], [-1.2, -1.63, 32.68], [-7.44, -2.75, 32.58], [-8.04, -4.15, 46.86], [-7.06, -5.27, 47.07], [-7.79, -6.53, 46.46], [-6.66, -7.77, 46.4], [-9.21, -4.88, 44.78], [-8.12, -6.12, 44.8], [-6.69, -5.7, 44.06], [-5.58, -6.95, 44.06], [-8.13, -4.05, 42.51], [-7.03, -5.29, 42.51], [-7.77, -6.54, 41.74], [-6.67, -7.78, 41.74], [-9.22, -4.88, 40.19], [-8.12, -6.12, 40.19], [-6.68, -5.71, 39.42], [-5.58, -6.95, 39.42], [-8.13, -4.05, 37.87], [-7.03, -5.29, 37.87], [-7.77, -6.54, 37.11], [-6.67, -7.78, 37.11], [-9.23, -4.87, 35.56], [-8.12, -6.12, 35.56], [-8.84, -7.39, 34.86], [-4.13, -0.3, 34.8], [-8.09, -4.02, 33.21], [-7.03, -5.29, 33.27], [-7.7, -6.62, 32.79], [-6.7, -7.72, 32.5], [-3.7, -0.83, 46.86], [-2.71, -1.95, 47.07], [-3.45, -3.21, 46.46], [-2.32, -4.45, 46.4], [-4.86, -1.56, 44.78], [-3.78, -2.8, 44.8], [-2.35, -2.38, 44.06], [-8.48, -3.62, 44.06], [-3.79, -0.72, 42.51], [-2.69, -1.97, 42.51], [-3.42, -3.22, 41.74], [-2.33, -4.46, 41.74], [-4.87, -1.55, 40.19], [-3.77, -2.8, 40.19], [-2.34, -2.38, 39.42], [-8.48, -3.63, 39.42], [-3.79, -0.72, 37.87], [-2.69, -1.97, 37.87], [-3.42, -3.22, 37.11], [-2.33, -4.46, 37.11], [-4.88, -1.55, 35.54], [-3.77, -2.8, 35.54], [-4.52, -4.04, 34.77], [-3.42, -5.3, 34.81], [-3.79, -0.72, 33.11], [-2.69, -1.96, 33.17], [-3.39, -3.29, 32.49], [-2.31, -4.46, 32.66], [-2.97, -5.81, 46.86], [-9.23, -6.93, 47.07], [-9.97, -8.19, 46.46], [-5.21, -1.13, 46.4], [-4.14, -6.55, 44.78], [-10.3, -7.78, 44.8], [-8.87, -7.36, 44.06], [-4.13, -0.3, 44.06], [-3.06, -5.71, 42.51], [-9.21, -6.95, 42.51], [-9.94, -8.2, 41.74], [-5.22, -1.14, 41.74], [-4.15, -6.54, 40.19], [-10.29, -7.78, 40.19], [-8.86, -7.37, 39.42], [-4.14, -0.3, 39.42], [-3.06, -5.71, 37.87], [-9.21, -6.95, 37.87], [-9.94, -8.2, 37.11], [-5.22, -1.14, 37.11], [-4.16, -6.53, 35.56], [-10.29, -7.79, 35.55], [-7.41, -0.74, 34.83], [-6.31, -1.96, 34.81], [-3.11, -5.7, 33.24], [-9.21, -6.95, 33.23], [-6.23, -0.02, 32.77], [-5.24, -1.11, 32.56]], "largest_force_eV_per_A": 0.05}, "notes_on_the_results": {"warnings": ["The slab of Ag₂O₃ carries a field, by which its levels are put 0.13 eV lower at the interface than in its middle. The values are less sure for that.", "Alone, the slab of Ag₂O₃ has states deep in its gap, as a face that isn't fully reconstructed does. Its bare levels, the dipole and the work may therefore be far from a real surface's, and so may the line-up where the crystals hardly bond.", "The joined cell has next to no gap in r²SCAN, so the offsets depend on how the states there are filled."]}, "run_times": ["structure search with the learned potential PET-MAD and D3 (260 atoms): 772 s on 16 vCPUs (AMD EPYC).", "r²SCAN+rVV10 potentials and edges of a bulk crystal in our DFT code, 2 runs (4 to 10 atoms): 3 to 10 s each on 16 vCPUs (AMD EPYC, Intel Xeon).", "HSE06 band edges of a bulk crystal in our DFT code, 2 runs (4 to 10 atoms): 4 to 29 s each on 16 vCPUs (AMD EPYC, Intel Xeon).", "r²SCAN+rVV10 relaxation of a slab in our DFT code, 3 runs (120 to 260 atoms): 65 to 2,008 s each on 16 vCPUs (Intel Xeon).", "r²SCAN+rVV10 single point of a slab in our DFT code, 3 runs (120 to 260 atoms): 73 to 602 s each on 16 vCPUs (Intel Xeon)."]}